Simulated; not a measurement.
{"material": "amorphous Si₆₂Al₂₃Ta₁₅ oxynitride with 10% N", "family": "silicate, aluminate and oxynitride glasses", "design": {"Al": 23, "Mg": 0, "Sr": 0, "La": 0, "Y": 0, "Sc": 0, "Ta": 15, "Ti": 0, "nitrogen": 10}, "nominal_atomic_percent": {"Si": 21.63, "Al": 8.02, "Ta": 5.23, "O": 58.6, "N": 6.51}, "method": "One small cell of this glass, which a learned potential quenched from the melt. r²SCAN in the DFT code relaxed the atoms without spin, in a cell whose volume the potential had set, and HSE06 was run on the result. A gap lies between a cell's highest filled and lowest empty levels at Γ, so tail and defect states count. The formation energy is from the elements' crystals and O₂ and N₂ molecules, with no correction. The quench is many orders of magnitude faster than any real melt's, and the glass has no hydrogen or pores, so a deposited film may be denser or lighter. This composition may crystallise, unmix or lose nitrogen when it is really melted.", "check_against_measurements": "None of these values has been checked against measurements.", "atoms_in_the_cell": {"Al": 7, "N": 5, "O": 47, "Si": 17, "Ta": 4}, "shows_crystalline_order": false, "formation_energy_ev_per_atom": -2.72, "r2scan_gap_ev": 4.162, "hse06_gap_ev": 5.177, "relaxation": {"converged": true, "steps": 7, "energy_change_ev": -0.161, "largest_force_left_ev_per_angstrom": 0.052}, "structure_from_the_learned_potential": {"cubic_cell_side_angstrom": 10.466, "positions_angstrom": {"Al": [[10.32, 7.852, 0.021], [6.488, 10.261, 3.186], [8.047, 1.637, 1.296], [1.27, 9.102, 2.184], [9.654, 9.039, 5.947], [0.805, 6.987, 4.544], [4.848, 1.966, 4.908]], "N": [[3.014, 1.152, 5.019], [0.057, 5.38, 4.246], [1.322, 7.439, 6.286], [1.633, 1.148, 9.757], [2.889, 9.862, 2.764]], "O": [[7.785, 4.558, 4.245], [9.276, 7.667, 7.019], [5.427, 0.128, 1.847], [3.583, 2.898, 0.568], [2.182, 3.694, 8.874], [4.096, 1.784, 8.823], [7.967, 0.933, 2.988], [1.668, 7.402, 2.928], [1.301, 2.885, 3.841], [9.104, 2.389, 5.042], [9.956, 8.765, 1.945], [3.639, 9.831, 0.062], [6.614, 2.233, 4.947], [4.648, 2.729, 6.462], [5.859, 3.789, 8.57], [0.755, 10.028, 6.241], [5.672, 6.975, 10.198], [9.534, 0.436, 8.786], [7.963, 5.353, 9.134], [0.023, 0.564, 3.945], [3.092, 6.572, 0.715], [2.431, 9.378, 8.194], [1.061, 2.771, 6.657], [1.223, 9.148, 0.329], [6.52, 1.354, 7.937], [10.193, 2.956, 8.889], [3.205, 9.071, 5.539], [7.495, 8.864, 3.215], [5.129, 5.333, 1.722], [4.609, 2.894, 3.371], [0.426, 6.447, 0.874], [6.75, 2.848, 1.336], [9.66, 1.704, 0.665], [9.847, 8.145, 4.378], [4.76, 8.105, 1.867], [0.315, 5.214, 7.543], [7.765, 3.933, 6.774], [9.678, 4.007, 2.418], [6.925, 8.959, 8.315], [5.181, 0.063, 4.398], [1.921, 4.803, 2.294], [0.523, 7.483, 8.923], [6.445, 6.253, 7.498], [8.522, 6.556, 2.715], [8.575, 7.927, 10.157], [7.365, 0.487, 0.103], [8.505, 10.293, 5.493]], "Si": [[1.79, 6.274, 1.643], [3.533, 10.156, 4.352], [7.004, 4.773, 7.931], [4.688, 6.742, 1.009], [10.385, 1.558, 9.714], [7.736, 3.297, 5.284], [0.205, 6.864, 7.502], [0.689, 4.194, 3.179], [8.876, 8.121, 2.997], [2.223, 9.962, 9.725], [0.807, 3.734, 7.965], [9.023, 5.179, 3.41], [8.941, 0.901, 4.348], [2.004, 8.976, 6.647], [4.167, 9.636, 1.604], [5.251, 2.429, 7.892], [2.84, 2.406, 9.641]], "Ta": [[7.632, 0.144, 8.822], [7.199, 7.175, 9.115], [5.031, 3.427, 1.698], [1.228, 1.579, 5.196]]}}, "structure_relaxed_by_dft": {"cubic_cell_side_angstrom": 10.466, "positions_angstrom": {"Al": [[10.335, 7.802, 0.011], [6.487, 10.22, 3.235], [7.998, 1.595, 1.295], [1.275, 9.087, 2.189], [9.656, 8.995, 5.957], [0.834, 6.986, 4.563], [4.828, 1.997, 4.907]], "N": [[2.978, 1.166, 5.036], [0.091, 5.386, 4.251], [1.298, 7.453, 6.306], [1.625, 1.154, 9.759], [2.915, 9.843, 2.766]], "O": [[7.815, 4.535, 4.194], [9.26, 7.64, 7.066], [5.456, 0.115, 1.88], [3.586, 2.9, 0.569], [2.17, 3.715, 8.906], [4.095, 1.823, 8.81], [7.958, 0.891, 3.005], [1.687, 7.398, 2.937], [1.326, 2.902, 3.887], [9.098, 2.357, 5.051], [9.957, 8.76, 1.955], [3.653, 9.852, 0.07], [6.59, 2.262, 4.884], [4.636, 2.773, 6.45], [5.849, 3.848, 8.546], [0.734, 10.046, 6.257], [5.679, 6.954, 10.162], [9.492, 0.472, 8.775], [7.975, 5.374, 9.078], [0.036, 0.572, 3.947], [3.112, 6.575, 0.718], [2.406, 9.395, 8.212], [1.049, 2.771, 6.713], [1.232, 9.135, 0.332], [6.509, 1.414, 7.888], [10.182, 2.982, 8.951], [3.165, 9.079, 5.54], [7.488, 8.814, 3.225], [5.153, 5.34, 1.706], [4.528, 2.9, 3.364], [0.453, 6.417, 0.882], [6.689, 2.801, 1.354], [9.629, 1.643, 0.684], [9.861, 8.123, 4.385], [4.805, 8.11, 1.836], [0.279, 5.212, 7.561], [7.735, 3.935, 6.731], [9.744, 3.997, 2.428], [6.961, 8.988, 8.284], [5.154, 0.071, 4.426], [1.975, 4.797, 2.307], [0.575, 7.475, 8.925], [6.451, 6.281, 7.46], [8.573, 6.535, 2.688], [8.598, 7.846, 10.137], [7.324, 0.477, 0.053], [8.51, 10.26, 5.483]], "Si": [[1.814, 6.268, 1.648], [3.512, 10.165, 4.365], [7.003, 4.806, 7.883], [4.712, 6.745, 0.986], [10.365, 1.56, 9.723], [7.734, 3.293, 5.244], [0.204, 6.861, 7.521], [0.74, 4.204, 3.201], [8.886, 8.095, 3.007], [2.23, 9.965, 9.742], [0.79, 3.751, 8.003], [9.069, 5.172, 3.399], [8.952, 0.875, 4.354], [1.978, 8.984, 6.669], [4.192, 9.634, 1.603], [5.24, 2.491, 7.876], [2.839, 2.42, 9.638]], "Ta": [[7.6, 0.187, 8.768], [7.209, 7.184, 9.067], [4.997, 3.448, 1.714], [1.197, 1.6, 5.23]]}}, "run_times": ["a learned potential's quench at 7 K/ps in LAMMPS, 4 melts to a run, 4 runs (399 to 401 atoms): 2,999 to 4,871 s each on 4 vCPUs (AMD EPYC).", "a learned potential's quench of 6 small cells in LAMMPS (80 atoms): 181 s on 4 vCPUs (AMD EPYC).", "r²SCAN relaxation, 6 runs (80 to 81 atoms): 26 to 69 s each on 16 vCPUs (AMD EPYC, Intel Xeon).", "r²SCAN single point, 6 runs (80 to 81 atoms): 7 to 16 s each on 16 vCPUs (AMD EPYC, Intel Xeon).", "HSE06 single point, 6 runs (80 to 81 atoms): 14 to 23 s each on 16 vCPUs (AMD EPYC, Intel Xeon)."]}